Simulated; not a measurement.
{"formula": "Y(SeO3)Br", "space_group": "Pnma", "property": "orbital make-up of the electronic states", "method": {"name": "r²SCAN, with Löwdin's projections of the states", "program": "our DFT code", "known_error": "In our tests on 61 crystals, our DFT code and VASP agreed within 0.05 eV on a centre and 1 point on a share nine times in ten, but another choice of orbitals often changes a share by 10 to 60% of itself, and typically moves a centre by 0.1 eV, or by 0.3 for an early metal's d and 0.7 for a metal's p."}, "notes": ["Our DFT code projects the states on free atoms' orbitals, made orthogonal by Löwdin's method, and our own script averages over energy, so counts and shares are approximate.", "A shell's centre is the mean energy of the middle 80% of its filled states, over all its element's atoms, and its marks are the means around their 10% and 90% points. Its count includes its share of the bonds, so a formally empty shell has one too.", "What a shell has below the lowest energy that is counted, as in the 2s bands of N, O and F, is left out, so its count can be short.", "Energies are from the valence-band top, and states are counted down to −12 eV. A shell may have gaps between its marks, so its centre is a mean and needn't be a level. Weight in a distant band can pull a mark far out, and the centre too.", "The shares of the highest filled and the lowest empty state are means over any states that are degenerate with them. Those within 0.3 eV can differ, since a flatter band nearby can outweigh that state.", "The rest of the states lies in shells that aren't named, such as most elements' outer s, or in no orbital, as between the atoms. Most metals' empty p shells aren't projected on, so their neighbours' counts and shares take in part of that weight.", "The d shell of Y is wide enough to take in part of the neighbours' states, so its weight in the filled states can be too high.", "These states are calculated without spin–orbit coupling, which would split Br 4p and Se 4p.", "The remaining notes are on the crystal's structure and ground state.", "The gap in r²SCAN is typically 20 to 30% too narrow, by our tests."], "structure": {"cell": {"a": 7.505, "b": 6.911, "c": 8.987}, "sites": [["Y", "4c", 0.1061, 0.25, 0.0285], ["Se", "4c", 0.2198, 0.25, 0.6329], ["Br", "4c", 0.4486, 0.25, 0.1774], ["O", "4c", 0.2545, 0.25, 0.817], ["O", "8d", 0.1351, 0.5728, 0.0715]], "relaxed_in": "r²SCAN", "starting_structure": "a guess, made by putting other elements into another crystal's structure, and relaxing or resizing it with learned potentials"}, "values": {"filled_shells": {"Y 4d": {"electrons_per_atom": 1.2, "centre_eV": -2.78, "lower_mark_eV": -6.1, "upper_mark_eV": -0.9}, "Se 4p": {"electrons_per_atom": 2.1, "centre_eV": -4.88, "lower_mark_eV": -6.0, "upper_mark_eV": -1.2}, "Br 4p": {"electrons_per_atom": 5.5, "centre_eV": -0.79, "lower_mark_eV": -2.0, "upper_mark_eV": -0.1}, "O 2p": {"electrons_per_atom": 4.9, "centre_eV": -2.74, "lower_mark_eV": -6.0, "upper_mark_eV": -0.9}}, "shares_within_0.3_eV_of_the_valence_band_top_percent": {"Br 4p": 69, "O 2p": 21, "Se 4p": 3, "Y 4d": 1, "the rest": 5}, "shares_within_0.3_eV_of_the_conduction_band_bottom_percent": {"Se 4p": 51, "O 2p": 17, "Y 4d": 16, "Br 4p": 1, "the rest": 15}, "shares_of_the_highest_filled_state_percent": {"Br 4p": 63, "O 2p": 25, "Se 4p": 4, "Y 4d": 1, "the rest": 6}, "shares_of_the_lowest_empty_state_percent": {"Se 4p": 49, "Y 4d": 19, "O 2p": 16, "the rest": 16}}, "ground_state": {"method": "r²SCAN", "program": "our DFT code", "energy_above_hull_meV_per_atom": 0, "magnetic_order": "none"}, "run_times": {"this_property": ["Our DFT code, r²SCAN single point with density of states (24 atoms, 48 k-points, 448-point k-mesh for the density of states): 79 s on 16 vCPUs (Intel Xeon)."]}}